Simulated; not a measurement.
{"series": "Selective deposition: Hf(NMe₂)₄ [tetrakis(dimethylamido)hafnium] on a layer of each inhibitor on hydroxylated monoclinic HfO₂(-111), with 2.3 terminal OH and 2.3 bridging OH per nm²", "what_changes": "the inhibitor", "about": "These values are gathered from the members' own records, and the series may have further members that aren't given here. A pair of members is compared in the methods that have both. The methods disagree on it if two put it in opposite orders, each by more than any stated margin, and it's otherwise too close to tell if one is within that margin. Signs are counted likewise. A percentage is null where the mean size is within the margin. Agreement between methods doesn't show that they're right.", "quantities": [{"quantity": "the whole precursor's adsorption energy on the full layer, in eV", "methods_and_checks": ["Plane-wave PAW DFT on slabs in the DFT code. Learned potentials proposed the structures, r²SCAN+rVV10 converged them, and any other method is a single point on those. Energies have no zero-point terms. Each member has the fastest of its searched reactions, by transition-state theory at 250 °C and 10 Pa, so the sort can change along the series. A product can fall back until its by-product leaves, or until a further step uses it up, which is assumed to take a second. An H atom that splits off an arriving molecule on a metal is assumed not to return. The layer is one packing in a small periodic cell, on an ideal slab, and a missing molecule repeats in every cell. A real layer has a range of gaps, and boundaries and dirt, and can spread aside to make room. A co-reactant can also change it, as by hydrolysing a silane's remaining ligands. So these numbers don't say whether a real film grows. No barrier in a layer has been checked against a measurement. Forty cases on layers were searched again, from another seed and with twice the effort. In r²SCAN+rVV10, 76 bound states moved by 0.06 eV on average (5% of the binding), and three were lower by 0.2 to 0.9 eV. 126 reactions' tops moved by 0.15 eV (13% of their mean distance from the gas's level): 12 were lower by 0.2 to 1.3 eV, and 14 higher by 0.2 to 1.0. So the fastest rate at 250 °C moved over a hundredfold on 17 of 75 faces. Both searches share their potentials and their rules for sites, and can miss the same path. These are calculated steps on ideal slabs, and no forecast of whether or where a film grows, even where the methods agree. A rule that we built on such steps called 22 of 50 published cases of selective deposition rightly (44%), where always saying “no selectivity” gets 25."], "members": [{"member": "BuSH [butanethiol]", "r²SCAN+rVV10": -0.77, "rev-vdW-DF2": -0.66, "optB88-vdW": -1.02, "HSE06-D3(BJ)": -0.8, "ωB97M-V": -0.91}, {"member": "aniline", "r²SCAN+rVV10": -0.64, "rev-vdW-DF2": -0.55, "optB88-vdW": -0.86, "HSE06-D3(BJ)": -0.7}]}, {"quantity": "the energy of the fastest reaction's top on the full layer, from the reactants, in eV"}, {"quantity": "the whole precursor's adsorption energy on the layer with one molecule missing, in eV", "methods_and_checks": ["Plane-wave PAW DFT on slabs in the DFT code. Learned potentials proposed the structures, r²SCAN+rVV10 converged them, and any other method is a single point on those. Energies have no zero-point terms. Each member has the fastest of its searched reactions, by transition-state theory at 250 °C and 10 Pa, so the sort can change along the series. A product can fall back until its by-product leaves, or until a further step uses it up, which is assumed to take a second. An H atom that splits off an arriving molecule on a metal is assumed not to return. The layer is one packing in a small periodic cell, on an ideal slab, and a missing molecule repeats in every cell. A real layer has a range of gaps, and boundaries and dirt, and can spread aside to make room. A co-reactant can also change it, as by hydrolysing a silane's remaining ligands. So these numbers don't say whether a real film grows. No barrier in a layer has been checked against a measurement. Forty cases on layers were searched again, from another seed and with twice the effort. In r²SCAN+rVV10, 76 bound states moved by 0.06 eV on average (5% of the binding), and three were lower by 0.2 to 0.9 eV. 126 reactions' tops moved by 0.15 eV (13% of their mean distance from the gas's level): 12 were lower by 0.2 to 1.3 eV, and 14 higher by 0.2 to 1.0. So the fastest rate at 250 °C moved over a hundredfold on 17 of 75 faces. Both searches share their potentials and their rules for sites, and can miss the same path. These are calculated steps on ideal slabs, and no forecast of whether or where a film grows, even where the methods agree. A rule that we built on such steps called 22 of 50 published cases of selective deposition rightly (44%), where always saying “no selectivity” gets 25."], "members": [{"member": "BuSH [butanethiol]", "r²SCAN+rVV10": -1.13, "rev-vdW-DF2": -1.0, "optB88-vdW": -1.45, "HSE06-D3(BJ)": -1.22, "ωB97M-V": -1.26}, {"member": "aniline", "r²SCAN+rVV10": -0.75, "rev-vdW-DF2": -0.61, "optB88-vdW": -0.95, "HSE06-D3(BJ)": -0.8, "ωB97M-V": -0.87}]}, {"quantity": "the energy of the fastest reaction's top on the layer with one molecule missing, from the reactants, in eV"}]}